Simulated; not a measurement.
{"formula": "K2SrSn4", "space_group": "C2/c", "property": "Bader charges", "method": {"name": "r²SCAN, with Bader's analysis of the density", "program": "our DFT code", "known_error": "In our tests on over 100 crystals, our DFT code's and VASP's mean charges of an element differed by 0.01 e in the median, and by about 0.3 e at most, in perchlorates, where our DFT code's match a calculation with all the electrons."}, "notes": ["A Bader charge is not an oxidation state: in a salt it's usually smaller, and in an alloy it also counts how the atoms share the space.", "Our own script averages the atoms' charges, and gives any maximum of the density on a bond between two like atoms of a non-metal or metalloid to those atoms.", "Electrons between the atoms, as in an electride, count as an atom's unless the density has a maximum there.", "The values leave out spin–orbit coupling."], "caution": "The crystal's structure or ground state is in some doubt; see the notes after the results.", "structure": {"cell": {"a": 20.677, "b": 6.868, "c": 6.79, "beta": 96.24}, "sites": [["K", "8f", 0.1995, 0.0567, 0.1657], ["Sr", "4e", 0, 0.268, 0.25], ["Sn", "8f", 0.0707, 0.2239, 0.782], ["Sn", "8f", 0.1428, 0.4751, 0.527]], "relaxed_in": "r²SCAN", "starting_structure": "a guess, made by putting other elements into another crystal's structure, and relaxing or resizing it with learned potentials"}, "values": {"mean_charges_e": {"K": 0.73, "Sr": 1.42, "Sn": -0.72}, "mean_basin_volumes_Å3": {"K": 23.3, "Sr": 22.7, "Sn": 42.6}}, "ground_state": {"method": "r²SCAN", "program": "our DFT code", "energy_above_hull_meV_per_atom": 55, "magnetic_order": "none"}, "notes_on_the_results": {"notes": ["The remaining notes are on the crystal's structure and ground state.", "The ground state's bands, in r²SCAN, touch or overlap only slightly, and that functional can close a real gap."]}, "run_times": {"this_property": ["Our DFT code, r²SCAN single point with Bader charges (14 atoms, 192 k-points): 26 s on 16 vCPUs (Intel Xeon)."]}}